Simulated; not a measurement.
{"material": "I4/mmm Y₂BiO₂(103) on Pbca ZnSb(001)", "family": "metals on semiconductors and insulators", "design": {"substrate": "ZnSb", "film": "Y2BiO2", "fit": 1}, "method": "One abrupt interface between two stoichiometric slabs in vacuum, at 0 K, with the film strained to the substrate. Indices are on the axes of each space group's standard setting. Each crystal was relaxed beforehand in r²SCAN+rVV10 in VASP. The learned potential PET-MAD ranked its faces and endings, and with D3 chose the arrangement, and but for magnetic metals and some other magnets set the film's thinning and inner displacements and each slab's far face, which DFT holds as they are. r²SCAN+rVV10 in our DFT code (PAW, 480 eV, dipole correction) relaxed up to 6 Å on each side of the interface, and the same atoms of each slab alone, for up to three pairs of endings. The values are those of the pair with the highest work of separation less the cost of its two cuts, which is the potential's less what the bare slabs gain in DFT. Band edges are those of the unstrained bulk crystals in HSE06, plus any spin–orbit shift, lined up by the atoms' potentials in each slab's middle, and followed to the interface along any field there. The spin–orbit shifts of ZnSb are from r²SCAN in VASP.", "check_against_measurements": {"summary": "The barriers were compared with published measurements on 249 pairs, whatever face was measured and with a pair's two barriers related by its measured gap, and were 0.45 eV off for electrons and 0.53 for holes (root mean square), with the largest misses on wide gaps. Their differences between two substrates under one metal beat predicting none, though for electrons only narrowly without the gaps of over 5 eV, but those between two metals on one substrate didn't: they were 0.44 eV off against 0.38, though 70% of those measured at 0.2 eV or more had the right sign. The works were compared with those of 62 pairs, mostly from liquid drops on ceramics or glass and then raised by 28% (the median by which the solid metals' calculated surface energies exceed their liquids' measured surface tensions), and were 0.76 J/m² too high on average, most of all on nitrides, SiC and diamond, and their differences were worse than predicting none (1.04 against 0.54 J/m²). The dipole is unchecked. Where two metals' barriers were calculated to differ by 0.65 eV or more, the measured difference was typically a third of that, so a ranking of metals is the calculation's, and may not hold in real contacts. The 25 electron barriers that were calculated at 0.6 eV or less, with 1.5 eV or more for holes, were 0.5 eV too low on average. About a fifth of the library was added after this comparison: most of its magnets, ordered alloys and semimetals, every crystal of over 24 atoms, and those with Pr, Nd or a noble gas. Eleven electron barriers with those metals, seven of them Cr's, were then 0.77 eV off, or 0.43 without Cr on BN, which was 2.2 eV too low. Three more were stopped unfinished.", "properties": {"electron barrier": {"bar": "missed, with an error in a change of substrate of 0.63 eV, against a bar of 0.40 and 1.31 for predicting no change", "least_change_taken_as_resolved": "0.65 eV"}, "hole barrier": {"bar": "missed, with an error in a change of substrate of 0.80 eV, against a bar of 0.40 and 1.71 for predicting no change", "least_change_taken_as_resolved": "0.8 eV"}}, "failed": {"a barrier's change between two metals on one substrate": "an error of 0.44 eV, against a bar of 0.40 and 0.38 for predicting no change", "work of separation": "an error in a change of 1.04 J/m², against a bar of 0.45 and 0.54 for predicting no change"}}, "known_limit": "Against measurements of liquid metals on crystals with a gap, this method's works of separation did worse than predicting no change. They are those of ideal, clean faces, and can be many times the measured ones, above all on diamond, SiC and nitrides.", "warnings": ["Nothing tests how far the two crystals would react in time, or whether this interface could be grown. Other faces, endings or oxygen contents can give very different values."], "caution": "Some of these results are doubtful; see the notes after them.", "substrate": {"formula": "ZnSb", "space_group": "Pbca", "lattice_lengths_A": [6.194, 7.691, 8.097], "face": "(001)", "cells_in_the_ending": 1, "outer_planes_before_relaxing": "Zn₂Sb₂, Zn₂Sb₂ at 2.0 Å", "on_the_relaxed_bare_face": "each element's outermost atom lies at a depth of 0.0 Å for Sb and 0.9 Å for Zn", "hse06_gap_eV": 0.57, "r2scan_rvv10_gap_without_spin_orbit_coupling_eV": 0.43, "spin_orbit_coupling_included": true, "bare_ionisation_energy_eV": 4.57, "bare_electron_affinity_eV": 3.99}, "film": {"formula": "Y2BiO2", "space_group": "I4/mmm", "lattice_lengths_A": [3.855, 3.855, 13.401], "face": "(103)", "cells_in_the_ending": 1, "outer_planes_before_relaxing": "O, Y₂Bi at 0.7 Å, O at 1.5 Å, O at 2.9 Å", "on_the_relaxed_bare_face": "each element's outermost atom lies at a depth of 0.0 Å for O, 0.5 Å for Bi and 0.7 Å for Y", "note": "The lattice lengths are the unstrained crystal's, and the bare levels the strained film's.", "bare_work_function_eV": 3.88}, "fit": "4 cells of Y₂BiO₂(103) on 3 of ZnSb(001), with [010] along [010], in 142.9 Å² and 224 atoms; the film is strained by +5.0% and −0.2% in the plane and −1.9% along its normal", "values": {"electron_barrier_eV": 0.43, "hole_barrier_eV": 0.14, "work_of_separation_J_per_m2": 0.67, "shortest_distance_across_A": 2.01, "interface_dipole_eV": -0.55}, "standard_errors": {}, "definitions": {"electron_barrier_eV": "The substrate's conduction edge less the Fermi level.", "hole_barrier_eV": "The Fermi level less the substrate's valence edge.", "work_of_separation_J_per_m2": "The energy to part the interface into two relaxed slabs, with the film still strained.", "shortest_distance_across_A": "The shortest distance between an atom of the substrate and one of the film.", "interface_dipole_eV": "How far joining raises the film's levels against the substrate's, from where a common vacuum level puts them."}, "search": ["the learned potential PET-MAD, with D3's dispersion, relaxed 32 placings, and has a work of separation of 0.76 J/m² for this one", "ZnSb ends, before relaxing and in one cell of its face, in Zn₂Sb₂, Zn₂Sb₂ at 2.0 Å", "Y₂BiO₂ ends, before relaxing and in one cell of its face, in O, Y₂Bi at 0.7 Å, O at 1.5 Å, O at 2.9 Å"], "other_endings": [], "bonding": "shortest distance across 2.01 Å (O–Zn, the film's atom first); contacts within 1.17 times their covalent radii and 0.7 Å of both atoms' shortest: O–Zn 1.4 per nm² at 2.01–2.09 Å, Bi–Zn 2.1 per nm² at 2.68–2.89 Å, Y–Sb 4.2 per nm² at 3.08–3.58 Å, Y–Zn 1.4 per nm² at 3.18–3.57 Å, Bi–Sb 0.7 per nm² at 3.28 Å", "structure": {"cell_A": [[0.0, 7.692, 0.0], [-18.582, 0.0, 0.0], [0.0, 0.0, 48.0]], "symbols": "Zn Zn Sb Sb Sb Sb Zn Zn Zn Zn Sb Sb Sb Sb Zn Zn Zn Zn Sb Sb Sb Sb Zn Zn Zn Zn Sb Sb Sb Sb Zn Zn Zn Zn Sb Sb Sb Sb Zn Zn Zn Zn Sb Sb Sb Sb Zn Zn Zn Zn Sb Sb Sb Sb Zn Zn Zn Zn Sb Sb Sb Sb Zn Zn Zn Zn Sb Sb Sb Sb Zn Zn Zn Zn Sb Sb Sb Sb Zn Zn Zn Zn Sb Sb Sb Sb Zn Zn Zn Zn Sb Sb Sb Sb Zn Zn Zn Zn Sb Sb Sb Sb Zn Zn Zn Zn Sb Sb Sb Sb Zn Zn Zn Zn Sb Sb Sb Sb Zn Zn Zn Zn Sb Sb Sb Sb Zn Zn Zn Zn Sb Sb Sb Sb Zn Zn Zn Zn Sb Sb Sb Sb Zn Zn O Y Bi Y O O Y Bi Y O O Y Bi Y O O Y Bi Y O O Y Bi Y O O Y Bi Y O O Y Bi Y O O Y Bi Y O O Y Bi Y O O Y Bi Y O O Y Bi Y O O Y Bi Y O O Y Bi Y O O Y Bi Y O O Y Bi Y O O Y Bi Y O", "substrate_atoms": 144, "positions_from_the_learned_potential_A": [[-9.09, 6.66, 7.81], [-12.61, 2.82, 7.83], [-8.43, 4.36, 6.87], [-7.07, 0.52, 6.87], [-10.18, 3.23, 8.77], [-11.51, 7.08, 8.78], [-8.66, 1.14, 9.04], [-6.86, 5.0, 9.04], [-12.08, 0.86, 10.88], [-9.6, 4.7, 10.88], [-7.12, 3.23, 11.04], [-8.36, 7.07, 11.04], [-11.51, 4.49, 12.8], [-10.17, 0.64, 12.8], [-6.44, 6.88, 12.94], [-9.05, 3.04, 12.94], [-9.53, 6.88, 14.94], [-12.15, 3.04, 14.94], [-8.41, 4.49, 15.08], [-7.08, 0.64, 15.08], [-10.17, 3.21, 16.85], [-11.51, 7.05, 16.85], [-9.05, 0.81, 16.99], [-6.44, 4.65, 16.99], [-12.15, 0.81, 18.99], [-9.53, 4.65, 18.99], [-7.08, 3.21, 19.13], [-8.41, 7.05, 19.13], [-11.51, 4.49, 20.9], [-10.17, 0.64, 20.9], [-6.44, 6.88, 21.04], [-9.05, 3.04, 21.04], [-9.53, 6.88, 23.04], [-12.15, 3.04, 23.04], [-8.41, 4.49, 23.18], [-7.08, 0.64, 23.18], [-10.15, 3.24, 24.99], [-11.47, 7.06, 24.94], [-9.0, 0.82, 25.19], [-6.47, 4.68, 25.17], [-12.3, 0.92, 26.88], [-9.62, 4.93, 26.97], [-7.08, 3.37, 27.5], [-8.46, 7.23, 27.59], [-11.59, 4.75, 28.75], [-10.58, 1.01, 28.81], [-6.26, 7.1, 29.32], [-9.32, 3.36, 29.09], [-2.89, 6.66, 7.81], [-6.41, 2.82, 7.83], [-2.24, 4.36, 6.87], [-0.87, 0.52, 6.87], [-3.98, 3.23, 8.77], [-5.32, 7.08, 8.78], [-2.47, 1.14, 9.04], [-0.66, 5.0, 9.04], [-5.89, 0.86, 10.88], [-3.4, 4.7, 10.88], [-0.93, 3.23, 11.04], [-2.17, 7.07, 11.04], [-5.31, 4.49, 12.8], [-3.98, 0.64, 12.8], [-0.24, 6.88, 12.94], [-2.86, 3.04, 12.94], [-3.34, 6.88, 14.94], [-5.95, 3.04, 14.94], [-2.22, 4.49, 15.08], [-0.88, 0.64, 15.08], [-3.98, 3.21, 16.85], [-5.31, 7.05, 16.85], [-2.86, 0.81, 16.99], [-0.24, 4.65, 16.99], [-5.95, 0.81, 18.99], [-3.34, 4.65, 18.99], [-0.88, 3.21, 19.13], [-2.22, 7.05, 19.13], [-5.31, 4.49, 20.9], [-3.98, 0.64, 20.9], [-0.24, 6.88, 21.04], [-2.86, 3.04, 21.04], [-3.34, 6.88, 23.04], [-5.95, 3.04, 23.04], [-2.22, 4.49, 23.18], [-0.88, 0.64, 23.18], [-4.01, 3.23, 24.95], [-5.32, 7.12, 25.05], [-2.87, 0.83, 25.08], [-0.24, 4.69, 25.02], [-6.04, 0.95, 27.15], [-3.3, 4.86, 26.89], [-0.89, 3.18, 27.09], [-2.08, 7.12, 27.25], [-5.09, 4.7, 29.01], [-3.74, 0.51, 29.29], [-0.04, 6.63, 28.97], [-3.09, 2.92, 28.56], [-15.28, 6.66, 7.81], [-0.22, 2.82, 7.83], [-14.62, 4.36, 6.87], [-13.26, 0.52, 6.87], [-16.37, 3.23, 8.77], [-17.71, 7.08, 8.78], [-14.86, 1.14, 9.04], [-13.05, 5.0, 9.04], [-18.28, 0.86, 10.88], [-15.79, 4.7, 10.88], [-13.32, 3.23, 11.04], [-14.56, 7.07, 11.04], [-17.7, 4.49, 12.8], [-16.37, 0.64, 12.8], [-12.63, 6.88, 12.94], [-15.24, 3.04, 12.94], [-15.73, 6.88, 14.94], [-18.34, 3.04, 14.94], [-14.6, 4.49, 15.08], [-13.27, 0.64, 15.08], [-16.37, 3.21, 16.85], [-17.7, 7.05, 16.85], [-15.24, 0.81, 16.99], [-12.63, 4.65, 16.99], [-18.34, 0.81, 18.99], [-15.73, 4.65, 18.99], [-13.27, 3.21, 19.13], [-14.6, 7.05, 19.13], [-17.7, 4.49, 20.9], [-16.37, 0.64, 20.9], [-12.63, 6.88, 21.04], [-15.24, 3.04, 21.04], [-15.73, 6.88, 23.04], [-18.34, 3.04, 23.04], [-14.6, 4.49, 23.18], [-13.27, 0.64, 23.18], [-16.39, 3.2, 24.89], [-17.68, 7.05, 24.91], [-15.24, 0.84, 25.07], [-12.61, 4.68, 25.02], [-18.27, 0.87, 26.97], [-15.65, 4.74, 26.88], [-13.36, 3.28, 27.17], [-14.65, 7.13, 27.26], [-17.52, 4.38, 28.64], [-16.51, 0.67, 28.94], [-12.88, 6.97, 29.25], [-15.28, 2.98, 29.02], [-0.03, 5.91, 41.13], [-0.83, 0.14, 40.41], [-3.99, 5.92, 40.41], [-16.52, 5.91, 40.35], [-17.33, 0.14, 39.68], [-16.08, 5.91, 38.22], [-16.89, 0.14, 37.45], [-1.44, 5.91, 37.55], [-4.63, 0.14, 37.57], [-5.47, 5.91, 36.81], [-4.06, 0.17, 35.41], [-4.88, 5.92, 34.68], [-17.3, 5.88, 34.56], [-1.92, 0.2, 34.76], [-2.77, 5.97, 33.95], [-1.49, 0.22, 32.57], [-2.36, 6.07, 31.78], [-14.6, 6.49, 31.52], [-17.93, 0.26, 31.89], [-0.29, 6.17, 30.97], [-9.32, 3.99, 41.13], [-10.12, 5.91, 40.41], [-13.28, 4.0, 40.41], [-7.23, 3.99, 40.35], [-8.04, 5.91, 39.68], [-6.79, 3.99, 38.22], [-7.6, 5.91, 37.45], [-10.73, 3.99, 37.55], [-13.92, 5.91, 37.57], [-14.76, 3.99, 36.81], [-13.36, 5.9, 35.41], [-14.19, 3.99, 34.66], [-7.98, 3.89, 34.66], [-11.21, 5.86, 34.78], [-12.03, 3.96, 33.99], [-10.62, 5.78, 32.6], [-11.43, 3.92, 31.82], [-5.66, 3.9, 31.92], [-8.49, 5.77, 31.95], [-9.22, 3.87, 31.04], [-0.03, 2.07, 41.13], [-0.83, 3.99, 40.41], [-3.99, 2.08, 40.41], [-16.52, 2.07, 40.35], [-17.33, 3.99, 39.68], [-16.08, 2.07, 38.22], [-16.89, 3.99, 37.45], [-1.44, 2.07, 37.55], [-4.63, 3.99, 37.57], [-5.47, 2.07, 36.81], [-4.03, 4.01, 35.42], [-4.86, 2.1, 34.68], [-17.34, 2.13, 34.62], [-1.9, 4.06, 34.69], [-2.74, 2.13, 33.96], [-1.52, 4.13, 32.42], [-2.22, 2.13, 31.81], [-14.67, 3.37, 31.58], [-17.98, 4.12, 31.7], [-0.13, 2.14, 31.2], [-9.32, 0.14, 41.13], [-10.12, 2.07, 40.41], [-13.28, 0.15, 40.41], [-7.23, 0.14, 40.35], [-8.04, 2.07, 39.68], [-6.79, 0.14, 38.22], [-7.6, 2.07, 37.45], [-10.73, 0.15, 37.55], [-13.92, 2.07, 37.57], [-14.76, 0.14, 36.81], [-13.39, 2.05, 35.37], [-14.18, 0.11, 34.64], [-8.1, 0.12, 34.74], [-11.23, 2.04, 34.76], [-12.01, 0.1, 33.98], [-10.67, 2.02, 32.56], [-11.33, 0.03, 31.86], [-5.77, 0.1, 32.07], [-8.53, 1.95, 31.96], [-9.19, 0.0, 31.37]], "relaxed_positions_A": [[-9.09, 6.66, 7.81], [-12.61, 2.82, 7.83], [-8.43, 4.36, 6.87], [-7.07, 0.52, 6.87], [-10.18, 3.23, 8.77], [-11.51, 7.08, 8.78], [-8.66, 1.14, 9.04], [-6.86, 5.0, 9.04], [-12.08, 0.86, 10.88], [-9.6, 4.7, 10.88], [-7.12, 3.23, 11.04], [-8.36, 7.07, 11.04], [-11.51, 4.49, 12.8], [-10.17, 0.64, 12.8], [-6.44, 6.88, 12.94], [-9.05, 3.04, 12.94], [-9.53, 6.88, 14.94], [-12.15, 3.04, 14.94], [-8.41, 4.49, 15.08], [-7.08, 0.64, 15.08], [-10.17, 3.21, 16.85], [-11.51, 7.05, 16.85], [-9.05, 0.81, 16.99], [-6.44, 4.65, 16.99], [-12.15, 0.81, 18.99], [-9.53, 4.65, 18.99], [-7.08, 3.21, 19.13], [-8.41, 7.05, 19.13], [-11.51, 4.49, 20.9], [-10.17, 0.64, 20.9], [-6.44, 6.88, 21.04], [-9.05, 3.04, 21.04], [-9.53, 6.88, 23.04], [-12.15, 3.04, 23.04], [-8.41, 4.49, 23.18], [-7.08, 0.64, 23.18], [-10.12, 3.21, 24.99], [-11.5, 7.04, 24.94], [-9.01, 0.77, 25.22], [-6.49, 4.63, 25.22], [-12.3, 0.81, 26.97], [-9.56, 4.84, 27.03], [-7.04, 3.31, 27.55], [-8.43, 7.19, 27.61], [-11.6, 4.71, 28.76], [-10.55, 0.93, 28.87], [-6.21, 7.09, 29.37], [-9.34, 3.29, 29.14], [-2.89, 6.66, 7.81], [-6.41, 2.82, 7.83], [-2.24, 4.36, 6.87], [-0.87, 0.52, 6.87], [-3.98, 3.23, 8.77], [-5.32, 7.08, 8.78], [-2.47, 1.14, 9.04], [-0.66, 5.0, 9.04], [-5.89, 0.86, 10.88], [-3.4, 4.7, 10.88], [-0.93, 3.23, 11.04], [-2.17, 7.07, 11.04], [-5.31, 4.49, 12.8], [-3.98, 0.64, 12.8], [-0.24, 6.88, 12.94], [-2.86, 3.04, 12.94], [-3.34, 6.88, 14.94], [-5.95, 3.04, 14.94], [-2.22, 4.49, 15.08], [-0.88, 0.64, 15.08], [-3.98, 3.21, 16.85], [-5.31, 7.05, 16.85], [-2.86, 0.81, 16.99], [-0.24, 4.65, 16.99], [-5.95, 0.81, 18.99], [-3.34, 4.65, 18.99], [-0.88, 3.21, 19.13], [-2.22, 7.05, 19.13], [-5.31, 4.49, 20.9], [-3.98, 0.64, 20.9], [-0.24, 6.88, 21.04], [-2.86, 3.04, 21.04], [-3.34, 6.88, 23.04], [-5.95, 3.04, 23.04], [-2.22, 4.49, 23.18], [-0.88, 0.64, 23.18], [-4.0, 3.19, 24.92], [-5.35, 7.08, 25.05], [-2.88, 0.81, 25.06], [-0.24, 4.67, 25.04], [-5.96, 0.89, 27.2], [-3.42, 4.9, 26.85], [-0.85, 3.17, 27.09], [-2.08, 7.1, 27.16], [-5.05, 4.68, 29.04], [-3.72, 0.53, 29.17], [-0.06, 6.66, 28.93], [-3.12, 2.92, 28.4], [-15.28, 6.66, 7.81], [-0.22, 2.82, 7.83], [-14.62, 4.36, 6.87], [-13.26, 0.52, 6.87], [-16.37, 3.23, 8.77], [-17.71, 7.08, 8.78], [-14.86, 1.14, 9.04], [-13.05, 5.0, 9.04], [-18.28, 0.86, 10.88], [-15.79, 4.7, 10.88], [-13.32, 3.23, 11.04], [-14.56, 7.07, 11.04], [-17.7, 4.49, 12.8], [-16.37, 0.64, 12.8], [-12.63, 6.88, 12.94], [-15.24, 3.04, 12.94], [-15.73, 6.88, 14.94], [-18.34, 3.04, 14.94], [-14.6, 4.49, 15.08], [-13.27, 0.64, 15.08], [-16.37, 3.21, 16.85], [-17.7, 7.05, 16.85], [-15.24, 0.81, 16.99], [-12.63, 4.65, 16.99], [-18.34, 0.81, 18.99], [-15.73, 4.65, 18.99], [-13.27, 3.21, 19.13], [-14.6, 7.05, 19.13], [-17.7, 4.49, 20.9], [-16.37, 0.64, 20.9], [-12.63, 6.88, 21.04], [-15.24, 3.04, 21.04], [-15.73, 6.88, 23.04], [-18.34, 3.04, 23.04], [-14.6, 4.49, 23.18], [-13.27, 0.64, 23.18], [-16.37, 3.17, 24.88], [-17.7, 7.02, 24.89], [-15.24, 0.8, 25.09], [-12.6, 4.65, 25.04], [-18.25, 0.84, 26.97], [-15.61, 4.67, 26.91], [-13.32, 3.23, 27.16], [-14.69, 7.1, 27.27], [-17.53, 4.4, 28.66], [-16.55, 0.67, 28.94], [-12.9, 6.92, 29.28], [-15.3, 2.97, 28.99], [-0.02, 5.92, 41.16], [-0.83, 0.15, 40.44], [-3.99, 5.93, 40.44], [-16.51, 5.92, 40.37], [-17.33, 0.15, 39.7], [-16.07, 5.92, 38.25], [-16.89, 0.15, 37.48], [-1.44, 5.92, 37.58], [-4.63, 0.15, 37.59], [-5.47, 5.92, 36.84], [-4.1, 0.17, 35.43], [-4.93, 5.92, 34.69], [-17.42, 5.94, 34.61], [-1.99, 0.2, 34.74], [-2.83, 5.98, 33.94], [-1.56, 0.23, 32.55], [-2.46, 6.1, 31.77], [-14.57, 6.37, 31.57], [-18.01, 0.26, 31.86], [-0.37, 6.19, 30.94], [-9.31, 4.0, 41.16], [-10.12, 5.92, 40.44], [-13.28, 4.01, 40.44], [-7.22, 4.0, 40.37], [-8.04, 5.92, 39.7], [-6.78, 4.0, 38.25], [-7.6, 5.92, 37.48], [-10.73, 4.0, 37.58], [-13.92, 5.92, 37.59], [-14.76, 4.0, 36.84], [-13.39, 5.91, 35.43], [-14.2, 4.0, 34.67], [-7.87, 3.93, 34.63], [-11.25, 5.86, 34.8], [-12.06, 3.96, 34.02], [-10.61, 5.77, 32.63], [-11.43, 3.92, 31.85], [-5.79, 3.91, 32.14], [-8.48, 5.78, 31.98], [-9.21, 3.86, 31.06], [-0.02, 2.07, 41.16], [-0.83, 4.0, 40.44], [-3.99, 2.08, 40.44], [-16.51, 2.07, 40.37], [-17.33, 4.0, 39.7], [-16.07, 2.07, 38.25], [-16.89, 4.0, 37.48], [-1.44, 2.08, 37.58], [-4.63, 4.0, 37.59], [-5.47, 2.07, 36.84], [-4.04, 4.02, 35.46], [-4.9, 2.11, 34.71], [-17.67, 2.13, 34.85], [-1.97, 4.07, 34.66], [-2.8, 2.14, 33.95], [-1.63, 4.15, 32.37], [-2.32, 2.13, 31.79], [-14.68, 3.19, 31.58], [-18.08, 4.14, 31.68], [-0.2, 2.15, 31.22], [-9.31, 0.15, 41.16], [-10.12, 2.07, 40.44], [-13.28, 0.16, 40.44], [-7.22, 0.15, 40.37], [-8.04, 2.07, 39.7], [-6.78, 0.15, 38.25], [-7.6, 2.07, 37.48], [-10.73, 0.15, 37.58], [-13.92, 2.07, 37.59], [-14.76, 0.15, 36.84], [-13.45, 2.05, 35.38], [-14.19, 0.1, 34.66], [-8.46, 0.12, 35.02], [-11.27, 2.05, 34.8], [-12.06, 0.12, 34.01], [-10.65, 2.03, 32.62], [-11.3, 0.04, 31.91], [-5.72, 0.08, 32.06], [-8.51, 1.96, 32.03], [-9.17, 0.01, 31.44]], "largest_force_eV_per_A": 0.015}, "notes_on_the_results": {"warnings": ["The comparison with measurements had no search of the whole zone, and took every spin–orbit shift from r²SCAN, so it doesn't test how the edges of ZnSb are found here."]}, "run_times": ["structure search with the learned potential PET-MAD and D3 (224 atoms): 575 s on 16 vCPUs (AMD EPYC).", "r²SCAN+rVV10 potentials and edges of a bulk crystal in our DFT code (16 atoms): 7 s on 16 vCPUs (AMD EPYC).", "HSE06 band edges of a bulk crystal in our DFT code (16 atoms): 23 s on 16 vCPUs (AMD EPYC).", "r²SCAN+rVV10 relaxation of a slab in our DFT code, 4 runs (80 to 224 atoms): 244 to 3,867 s each on 16 vCPUs (Intel Xeon).", "r²SCAN+rVV10 single point of a slab in our DFT code (224 atoms): 304 s on 60 vCPUs (AMD EPYC).", "r²SCAN+rVV10 single point of a slab in our DFT code, 2 runs (80 to 144 atoms): 123 to 409 s each on 16 vCPUs (Intel Xeon).", "HSE06 band edges of ZnSb, at listed points and over the zone, in our DFT code (16 atoms): 21 s on 16 vCPUs (AMD EPYC)."]}